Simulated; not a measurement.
{"formula": "SrSnGe", "space_group": "P3m1", "property": "plasma frequency and Fermi velocity", "method": {"name": "r²SCAN", "program": "The DFT code and BoltzTraP2 26.3.1", "known_error": "In our tests on 28 metals, its plasma frequencies missed the measured ones by 13% in the median and were mostly too high, most of all in the magnets Fe and FeSn, at 1.7 and 2.6 times the measured."}, "notes": ["BoltzTraP2 interpolated the bands from 5438 irreducible k-points. The sums over the Fermi surface are at 300 K, without spin–orbit coupling. The plasma frequency is Drude's, unscreened. All electrons are taken to have one mean free path λ, which isn't calculated. Correlations that make electrons heavier are left out."], "caution": "Some of these results are doubtful; see the notes after them.", "structure": {"cell": {"a": 4.337, "c": 5.393}, "sites": [["Sr", "1a", 0, 0, 0], ["Sn", "1b", "1/3", "2/3", 0.4361], ["Ge", "1c", "2/3", "1/3", 0.6477]], "relaxed_in": "r²SCAN", "starting_structure": "a guess, made by putting other elements into another crystal's structure, and relaxing or resizing it with learned potentials"}, "values": {"plasma_frequency_eV": 0.94, "rms_fermi_velocity_1e5_m_per_s": 4.03, "resistivity_times_mean_free_path_1e-16_ohm_m2": 248, "lowest_plasma_frequency_eV": 0.73, "highest_plasma_frequency_eV": 1.03, "resistivity_times_mean_free_path_along_best_axis_1e-16_ohm_m2": 212, "resistivity_times_mean_free_path_along_worst_axis_1e-16_ohm_m2": 377}, "ground_state": {"method": "r²SCAN", "program": "dft", "energy_above_hull_meV_per_atom": 4, "magnetic_order": "none"}, "notes_on_the_results": {"notes": ["The plasma frequency is 1.03 eV in the ab plane and 0.73 along c, with a root mean square of 0.94. On their own k-mesh, these sums have 0.062 states per eV and atom at the Fermi level.", "The resistivity times λ is 212 × 10⁻¹⁶ Ω m² in the ab plane and 377 along c, with a harmonic mean of 248.", "In this method it has few carriers, whose number rests on a slight overlap of the bands, so these figures are only rough.", "The remaining notes are on the crystal's structure and ground state.", "The ground state's bands, in r²SCAN, touch or overlap only slightly, and that functional can close a real gap."]}, "run_times": {"this_property": ["r²SCAN single point with band energies, 7 runs (3 atoms, 288 k-points): from 8 s (bands at 101 k-points) to 19 s (bands at 320 k-points) on 4 vCPUs (AMD EPYC), summing to 99 s.", "r²SCAN single point with band energies, 3 runs (3 atoms, 288 k-points): from 13 s (bands at 1,676 k-points) to 18 s (bands at 2,719 k-points) on 16 vCPUs (AMD EPYC), summing to 49 s.", "BoltzTraP2, band interpolation and Boltzmann transport, 4 runs (3 atoms, 2 bands): from 5 s (101 irreducible k-points) to 26 s (1,676 irreducible k-points) on 4 vCPUs (AMD EPYC), summing to 43 s.", "BoltzTraP2, band interpolation and Boltzmann transport (3 atoms, 2 bands, 5,438 irreducible k-points): 2.0 min on 32 vCPUs (AMD EPYC).", "Together these used 87 vCPU-minutes."]}}